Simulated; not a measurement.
{"formula": "Lu3Be2Si4", "space_group": "C2/m", "property": "orbital make-up of the electronic states", "method": {"name": "r²SCAN, with Löwdin's projections of the states", "program": "our DFT code", "known_error": "In our tests on 61 crystals, our DFT code and VASP agreed within 0.05 eV on a centre and 1 point on a share nine times in ten, but another choice of orbitals often changes a share by 10 to 60% of itself, and typically moves a centre by 0.1 eV, or by 0.3 for an early metal's d and 0.7 for a metal's p."}, "notes": ["Our DFT code projects the states on free atoms' orbitals, made orthogonal by Löwdin's method, and our own script averages over energy, so counts and shares are approximate.", "A shell's centre is the mean energy of the middle 80% of its filled states, over all its element's atoms, and its marks are the means around their 10% and 90% points. Its count includes its share of the bonds, so a formally empty shell has one too.", "Energies are from the Fermi level, and states are counted down to −12 eV, or −17 for Lu 5d and Si 3p. A shell may have gaps between its marks, so its centre is a mean and needn't be a level. Weight in a distant band can pull a mark far out, and the centre too.", "Densities of states are of both spins, and are converged to about 5%, except beside narrow peaks and in dips. Those at the Fermi level are averaged over about 0.1 eV, so beside a steep edge they take in its tail.", "The rest of the states lies in shells that aren't named, such as most elements' outer s, or in no orbital, as between the atoms. Most metals' empty p shells aren't projected on, so their neighbours' counts and shares take in part of that weight.", "The d shell of Lu is wide enough to take in part of the neighbours' states, so its weight in the filled states and at the Fermi level can be too high.", "r²SCAN puts Lu's filled 4f levels too high, so their centre is too shallow.", "These states are calculated without spin–orbit coupling, which would split Lu 4f."], "values": {"filled_shells": {"Lu 5d": {"electrons_per_atom": 2.3, "centre_eV": -2.92, "lower_mark_eV": -8.4, "upper_mark_eV": -0.5}, "Lu 4f": {"electrons_per_atom": 14.0, "centre_eV": -4.84, "lower_mark_eV": -4.9, "upper_mark_eV": -4.8}, "Si 3p": {"electrons_per_atom": 2.8, "centre_eV": -3.86, "lower_mark_eV": -7.5, "upper_mark_eV": -1.7}}, "states_at_the_fermi_level_per_eV_per_atom": 0.23, "mean_states_per_eV_per_atom_in_ranges_from_the_fermi_level": {"−1.5 to 0 eV": 0.28, "−0.3 to 0 eV": 0.27, "0 to 0.3 eV": 0.21, "0 to 1.5 eV": 0.27}, "shares_at_the_fermi_level_percent": {"Lu 5d": 62, "Si 3p": 17, "the rest": 20}, "states_at_the_fermi_level_per_eV_per_atom_of_its_element": {"Lu 5d": 0.44, "Lu 4f": 0.003, "Si 3p": 0.089}}, "structure": {"cell": {"a": 10.225, "b": 3.844, "c": 7.678, "beta": 100.17}, "sites": [["Lu", "2a", 0, 0, 0], ["Lu", "4i", 0.3347, 0, 0.3337], ["Be", "4i", 0.3913, 0, 0.7192], ["Si", "4i", 0.0609, 0, 0.3841], ["Si", "4i", 0.2846, 0, 0.9366]], "relaxed_in": "r²SCAN", "starting_structure": "a guess, made by putting other elements into another crystal's structure, and relaxing or resizing it with learned potentials"}, "ground_state": {"method": "r²SCAN", "program": "our DFT code", "energy_above_hull_meV_per_atom": 0, "magnetic_order": "none"}, "notes_on_the_results": {"notes": ["Within 1.5 eV of the Fermi level the density of states, per eV and atom and averaged over about 0.1 eV, is highest (0.52) at +1.40 eV. Within 1.5 eV of the Fermi level it is lowest (0.10) at +0.60 eV."]}, "run_times": {"this_property": ["Our DFT code, r²SCAN single point with density of states (9 atoms, 500 k-points, 2,916-point k-mesh for the density of states): 54 s on 16 vCPUs (Intel Xeon)."]}}